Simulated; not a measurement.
{"property": "how strain changes a point defect's energies", "host": "wurtzite GaN", "formula": "GaN", "defect": "B on a site of Ga paired with In on a site of Ga", "symbol": "B_Ga–In_Ga", "method": "Plane-wave PAW DFT, in a supercell of 300 sites with one k-point at Γ, Gaussian smearing of 0.01 eV and no symmetry, at 0 K and without vibrations, dispersion or spin–orbit coupling. Each charge starts from its own lowest site, structure and spin, which a search of many sites, rebonded shapes and random moves had found in r²SCAN and HSE06, without strain and with an older build. HSE06 relaxed the atoms to 0.005 eV/Å without strain, and to 0.01 at each strain of the series. DD-r²SCAN and r²SCAN each moved the atoms again, without strain. Each method has its own lattice and elastic constants, and its cutoff's middle is 510 eV in HSE06, 570 eV in DD-r²SCAN and 570 eV in r²SCAN. DD-r²SCAN is a dielectric-dependent global hybrid on r²SCAN, whose 18.4% of exact exchange is the inverse of r²SCAN's optical permittivity. G₀W₀ gives only the slope of the host's gap, on r²SCAN's orbitals and lattice and among 6×6×2 k-points, and warned that its gap or screening isn't converged. Each relaxed cell was searched for lower electronic states, with an open shell's net spin held. A strained one starts from the unstrained structure and magnetic order, so another form may come lower under strain. Dipoles come from the stress less the perfect supercell's, averaged over the defect's own symmetry. Charged formation energies have Kumagai and Oba's correction, with r²SCAN's static permittivity and its slope in the strain. Their dipoles take the band edge's own slope, in place of the program's estimated offset.", "known_error": "Against measurements, and as a share of their mean size, HSE06 missed the volumes of 12 dopants in Si, Ge, GaAs and diamond by 20% on average, the pressure shifts of 16 levels in Si, Ge, GaAs and InP by 19%, and the traceless dipoles of 6 defects in Si and diamond by 26%, with every clear sign right. Most of those levels' shifts are largely the band's own. No other host was checked, and so no oxide or nitride.", "definitions": "Strain and stress are positive in tension. The conventional cell's a lies along x and its b in the plane of x and y, and tensors are listed as xx, yy, zz, yz, xz and xy. The elastic dipole is minus the formation energy's slope in the strain, with the atoms' chemical potentials fixed. The relaxation volume is that energy's slope in the pressure, where 1 Å³ is 6.24 meV/GPa. It's the crystal's change of volume at a fixed number of sites. An atom's listed neighbours are only its nearest, and may leave out bonds that are over about a tenth longer. A charged defect's values depend on where its electrons go, and have the Fermi level tied to the valence band's top unless they name the conduction band. Where a strain splits either edge, dipoles and slopes take its mean, while the series takes the highest valence state and the lowest conduction one. Under biaxial strain the crystal is a film on the named plane with a free face, and under uniaxial stress a bar along the named direction with free sides, both by linear elasticity. Slopes are for the printed orientation under each equivalent plane or direction. The series takes at each sign the one that lowers the energy most, as if the defect could turn. Each charge is oriented and turned by itself, so the difference of two charges' printed slopes needn't be a level's. The values hold only for the printed form and its copies under the host's symmetry. Any form on an unlike site or along an unlike bond (basal instead of along c, or the reverse) wasn't strained, though it can lie close in energy and have slopes of the other sign.", "notes": [], "host_crystal": {"space_group": "P6_3mc", "a_b_c_Å": {"HSE06": [3.185, 3.185, 5.178], "DD-r²SCAN": [3.171, 3.171, 5.157], "r²SCAN": [3.184, 3.184, 5.184]}, "volume_per_atom_Å3": {"HSE06": 11.37, "DD-r²SCAN": 11.23, "r²SCAN": 11.38}, "bulk_modulus_GPa": {"HSE06": 199, "DD-r²SCAN": 209, "r²SCAN": 196}, "elastic_constants_in_HSE06_GPa": {"C11": 368, "C12": 134, "C13": 96, "C33": 402, "C44": 101, "C66": 117}, "band_gap_eV": {"HSE06": 3.22, "DD-r²SCAN": 3.81, "r²SCAN": 2.37}, "gap_under_pressure_meV_per_GPa": {"HSE06": 38.6, "DD-r²SCAN": 37.6, "r²SCAN": 35.7, "G₀W₀": 46.2}, "dipole_to_add_per_unit_charge_for_the_conduction_band_in_HSE06_eV": [5.9, 5.9, 11.2, 0.0, 0.0, 0.0]}, "states": [{"charge": 1, "net_spin_μB": 1, "structure_in_HSE06": {"point_group_within_0.04_Å": "1", "in_words": "One In has 4 N at 2.09 to 2.16 Å, and lies on a site of Ga, which in the perfect crystal has 4 neighbours at a mean 1.95 Å. One B has 3 N at 1.51 to 1.54 Å, and lies 0.53 Å from a site of Ga, which in the perfect crystal has 4 neighbours at a mean 1.95 Å. The host's other largest moves are N by 0.40 Å and N by 0.32 Å. The largest moments, in μB, are 0.72 on N.", "nearest_atoms_Å": ["B 1.58 -0.01 -0.25", "In -1.58 0.01 0.25", "N 0.31 -0.82 -0.39", "N 2.90 -0.75 -0.34", "N 1.53 1.53 -0.34", "N -1.67 1.98 -0.42", "N -1.67 0.01 2.36", "N -3.33 -0.96 -0.40", "N 1.51 0.01 2.52"]}, "Bader_charges_and_volumes_in_HSE06": "In +1.60 e and 13.8 Å³; B +2.24 e and 2.1 Å³; the perfect host's Ga +1.69 e and 9.1 Å³; the perfect host's N -1.69 e and 13.7 Å³", "elastic_dipole_eV": {"HSE06": [-0.8, -3.1, 7.0, 0.0, -0.5, 0.1], "DD-r²SCAN": [-0.3, -2.7, 7.2, 0.0, -0.6, 0.0], "r²SCAN": [-0.1, -2.5, 6.3, 0.0, -0.5, 0.1]}, "relaxation_volume_Å3": {"HSE06": 0.8, "DD-r²SCAN": 1.1, "r²SCAN": 1.0}, "relaxation_volume_with_the_Fermi_level_at_the_conduction_band_Å3": {"HSE06": 7.0, "DD-r²SCAN": 7.1, "r²SCAN": 6.7}, "slopes_of_the_formation_energy": {"meV_per_%_of_biaxial_strain": {"(0 0 1)": {"HSE06": 73, "DD-r²SCAN": 66, "r²SCAN": 55}}, "meV_per_%_of_strain_under_uniaxial_stress": {"[1 0 0]": {"HSE06": 10, "DD-r²SCAN": 6, "r²SCAN": 3}, "[1 1 0]": {"HSE06": 32, "DD-r²SCAN": 30, "r²SCAN": 26}, "[0 1 0]": {"HSE06": 33, "DD-r²SCAN": 31, "r²SCAN": 27}}}}, {"charge": 0, "net_spin_μB": 0, "structure_in_HSE06": {"point_group_within_0.1_Å": "1", "in_words": "One In has 4 N at 2.10 to 2.14 Å, and lies on a site of Ga, which in the perfect crystal has 4 neighbours at a mean 1.95 Å. One B has 4 N at 1.62 to 1.69 Å, and lies on a site of Ga, which in the perfect crystal has 4 neighbours at a mean 1.95 Å. The host's other largest moves are N by 0.37 Å.", "nearest_atoms_Å": ["In 0.80 1.36 0.00", "B -0.80 -1.36 0.00", "N -0.88 0.16 -0.58", "N -2.13 -2.15 -0.53", "N 0.60 -2.12 -0.54", "N -0.76 -1.34 1.69", "N 2.56 0.43 -0.67", "N 0.84 1.42 2.11", "N 0.83 3.37 -0.66"]}, "Bader_charges_and_volumes_in_HSE06": "In +1.59 e and 13.7 Å³; B +2.18 e and 2.1 Å³", "elastic_dipole_eV": {"HSE06": [-8.1, -7.5, -8.3, 0.2, -0.2, 0.7], "DD-r²SCAN": [-7.8, -7.1, -8.1, 0.2, -0.2, 0.8], "r²SCAN": [-7.3, -6.7, -7.6, 0.2, -0.2, 0.7]}, "relaxation_volume_Å3": {"HSE06": -6.4, "DD-r²SCAN": -5.9, "r²SCAN": -5.9}, "slopes_of_the_formation_energy": {"meV_per_%_of_biaxial_strain": {"(0 0 1)": {"HSE06": 115, "DD-r²SCAN": 110, "r²SCAN": 104}}, "meV_per_%_of_strain_under_uniaxial_stress": {"[1 0 0]": {"HSE06": 43, "DD-r²SCAN": 41, "r²SCAN": 39}, "[1 1 0]": {"HSE06": 29, "DD-r²SCAN": 26, "r²SCAN": 25}, "[0 1 0]": {"HSE06": 45, "DD-r²SCAN": 44, "r²SCAN": 42}}}}], "levels": [{"transition": "(+1/0)", "notes": ["In r²SCAN it lies outside the gap."], "above_the_valence_band_eV": {"HSE06": 0.13, "DD-r²SCAN": 0.4, "r²SCAN": -0.32}, "growth_of_its_distance_from_the_valence_band_meV_per_GPa": {"HSE06": -45, "DD-r²SCAN": -43, "r²SCAN": -43}, "growth_of_its_distance_from_the_conduction_band_meV_per_GPa": {"HSE06": 84, "DD-r²SCAN": 81, "r²SCAN": 79}}], "agreement_of_the_methods": "Each of the defect's volumes and slopes has 3 methods. Of the 13 that aren't close to zero, they agree on every sign, and their range is a median 10% of the largest size. They agree on the order of the charges' volumes.", "series_in_HSE06": {"hydrostatic_pressure": {"volume_change_%": [-1.5, 0.0, 1.5], "pressure_GPa": [3.09, 0.0, -2.88], "band_gap_eV": [3.341, 3.225, 3.11], "charge_+1": {"change_in_formation_energy_meV": [13, 0, -17], "the_same_at_the_conduction_band_meV": [129, 0, -132], "mean_distance_from_In_to_its_4_nearest_N_Å": [2.108, 2.118, 2.128], "mean_distance_from_B_to_its_3_nearest_N_Å": [1.516, 1.521, 1.527]}, "charge_0": {"change_in_formation_energy_meV": [-122, 0, 116], "mean_distance_from_In_to_its_4_nearest_N_Å": [2.105, 2.114, 2.124], "mean_distance_from_B_to_its_4_nearest_N_Å": [1.65, 1.659, 1.669]}, "(+1/0)_above_the_valence_band_eV": [-0.008, 0.127, 0.26], "notes": ["At -1.5%, (+1/0) lies in the valence band, so the charge +1 isn't stable in the gap there, though the supercell holds it."]}, "biaxial_strain_on_(0 0 1)": {"strain_%": [-2.0, -1.0, 0.0, 1.0, 2.0], "stress_GPa": [-9.77, -4.71, 0.0, 4.37, 8.4], "volume_change_per_unit_strain": 1.52, "band_gap_eV": [3.321, 3.282, 3.225, 3.094, 2.944], "rise_of_the_valence_top_beyond_its_mean_slope_meV": [15, 4, 0, 62, 137], "charge_+1": {"change_in_formation_energy_meV": [-138, -71, 0, 132, 272], "the_same_at_the_conduction_band_meV": [-42, -14, 0, 2, -8], "mean_distance_from_In_to_its_4_nearest_N_Å": [2.096, 2.107, 2.118, 2.129, 2.141], "mean_distance_from_B_to_its_3_nearest_N_Å": [1.503, 1.513, 1.521, 1.53, 1.539]}, "charge_0": {"change_in_formation_energy_meV": [-250, -120, 0, 110, 211], "mean_distance_from_In_to_its_4_nearest_N_Å": [2.093, 2.104, 2.114, 2.125, 2.136], "mean_distance_from_B_to_its_4_nearest_N_Å": [1.643, 1.651, 1.659, 1.668, 1.677]}, "(+1/0)_above_the_valence_band_eV": [0.016, 0.078, 0.127, 0.105, 0.065]}, "uniaxial_stress_along_[1 0 0]_unless_another_is_named": {"strain_%": [-1.0, 0.0, 1.0], "stress_GPa": [-3.15, 0.0, 3.02], "volume_change_per_unit_strain": 0.52, "band_gap_eV": [3.206, 3.225, 3.166], "rise_of_the_valence_top_beyond_its_mean_slope_meV": [39, 0, 36], "charge_+1": {"direction": ["[0 1 0]", null, "[1 0 0]"], "change_in_formation_energy_meV": [5, 0, 45], "the_same_at_the_conduction_band_meV": [-14, 0, -14], "mean_distance_from_In_to_its_4_nearest_N_Å": [2.115, 2.118, 2.124], "mean_distance_from_B_to_its_3_nearest_N_Å": [1.518, 1.521, 1.524]}, "charge_0": {"direction": ["[0 1 0]", null, "[1 1 0]"], "change_in_formation_energy_meV": [-46, 0, 28], "mean_distance_from_In_to_its_4_nearest_N_Å": [2.111, 2.114, 2.119], "mean_distance_from_B_to_its_4_nearest_N_Å": [1.656, 1.659, 1.662]}, "(+1/0)_above_the_valence_band_eV": [0.075, 0.127, 0.11]}}, "run_times": ["HSE06 relaxation and search for lower states of the perfect supercell, in the DFT code (300 atoms): 44 s on one H100.", "HSE06 relaxation and search for lower states, in the DFT code, 2 runs (300 atoms): 51 to 62 s each on one H100.", "HSE06 relaxations and searches for lower states under strain of the perfect supercell, in the DFT code, 5 runs (300 atoms): 83 to 145 s each on one H200.", "HSE06 relaxations and searches for lower states under strain, in the DFT code, 2 runs (300 atoms): 318 to 325 s each on one H100.", "DD-r²SCAN relaxation and search for lower states of the perfect supercell, in the DFT code (300 atoms): 58 s on one H200.", "DD-r²SCAN relaxation and search for lower states, in the DFT code, 2 runs (300 atoms): 61 to 72 s each on one H100.", "r²SCAN relaxation and search for lower states of the perfect supercell, in the DFT code (300 atoms): 103 s on 32 vCPUs (AMD EPYC).", "r²SCAN relaxation and search for lower states, in the DFT code, 2 runs (300 atoms): 125 to 261 s each on 32 vCPUs (AMD EPYC 9755)."]}